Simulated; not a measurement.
{"formula": "CaY2Ag6", "space_group": "P6/mmm", "property": "orbital make-up of the electronic states", "method": {"name": "r²SCAN, with Löwdin's projections of the states", "program": "our DFT code", "known_error": "In our tests on 61 crystals, our DFT code and VASP agreed within 0.05 eV on a centre and 1 point on a share nine times in ten, but another choice of orbitals often changes a share by 10 to 60% of itself, and typically moves a centre by 0.1 eV, or by 0.3 for an early metal's d and 0.7 for a metal's p."}, "notes": ["Our DFT code projects the states on free atoms' orbitals, made orthogonal by Löwdin's method, and our own script averages over energy, so counts and shares are approximate.", "A shell's centre is the mean energy of the middle 80% of its filled states, over all its element's atoms, and its marks are the means around their 10% and 90% points. Its count includes its share of the bonds, so a formally empty shell has one too.", "Energies are from the Fermi level, and states are counted down to −12 eV, or −17 for Y 4d. A shell may have gaps between its marks, so its centre is a mean and needn't be a level. Weight in a distant band can pull a mark far out, and the centre too.", "Densities of states are of both spins, and are converged to about 5%, except beside narrow peaks and in dips. Those at the Fermi level are averaged over about 0.1 eV, so beside a steep edge they take in its tail.", "The empty d shell of Ca is projected on for the shares, and not for the counts.", "The d shells of Ca and Y are wide enough to take in part of the neighbours' states, so their weight in the filled states and at the Fermi level can be too high."], "caution": "Some of these results are doubtful; see the notes after them.", "structure": {"cell": {"a": 8.163, "c": 3.494}, "sites": [["Ca", "1a", 0, 0, 0], ["Y", "2c", "1/3", "2/3", 0], ["Ag", "6k", 0.3344, 0, 0.5]], "relaxed_in": "r²SCAN", "starting_structure": "a guess, made by putting other elements into a known structure and scaling its cell"}, "values": {"filled_shells": {"Y 4d": {"electrons_per_atom": 2.1, "centre_eV": -2.05, "lower_mark_eV": -5.5, "upper_mark_eV": -0.2}, "Ag 4d": {"electrons_per_atom": 9.8, "centre_eV": -5.05, "lower_mark_eV": -5.9, "upper_mark_eV": -4.1}}, "states_at_the_fermi_level_per_eV_per_atom": 0.59, "mean_states_per_eV_per_atom_in_ranges_from_the_fermi_level": {"−1.5 to 0 eV": 0.38, "−0.3 to 0 eV": 0.54, "0 to 0.3 eV": 0.59, "0 to 1.5 eV": 0.69}, "shares_at_the_fermi_level_percent": {"Y 4d": 48, "Ca 3d": 7, "Ag 4d": 4, "the rest": 40}, "states_at_the_fermi_level_per_eV_per_atom_of_its_element": {"Ca 3d": 0.4, "Y 4d": 1.28, "Ag 4d": 0.039}}, "ground_state": {"method": "r²SCAN", "program": "our DFT code", "energy_above_hull_meV_per_atom": 56, "magnetic_order": "none"}, "notes_on_the_results": {"notes": ["Within 1.5 eV of the Fermi level the density of states, per eV and atom and averaged over about 0.1 eV, is highest (0.87) at +0.75 eV. It stays above half of that from −0.38 to +1.43 eV. Within 1.5 eV of the Fermi level it is lowest (0.28) at the lower end of that range.", "The rest of the states lies in shells that aren't named, such as most elements' outer s, or in no orbital, as between the atoms. At the Fermi level it is so large that the named shells are a poor description. Most metals' empty p shells aren't projected on, so their neighbours' counts and shares take in part of that weight."]}, "run_times": {"this_property": ["Our DFT code, r²SCAN single point with density of states, 2 runs (9 atoms, 250 k-points, 1,900-point k-mesh for the density of states): 11 to 16 s each on 16 vCPUs (AMD EPYC).", "Of these, the runs added for the analysis of the shells (methods run: r²SCAN) used 4.3 vCPU-minutes.", "Of these, the runs added for the analysis of the Fermi level (methods run: r²SCAN) used 2.9 vCPU-minutes.", "A calculation may also rest on runs that weren't added for it."]}}